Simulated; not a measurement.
{"formula": "Sr3MgPdO6", "space_group": "R-3c", "property": "effective masses", "method": {"name": "r²SCAN without spin–orbit coupling or phonons, as the bare bands' conductivity masses, averaged over each edge's carriers at 300 K", "program": "The DFT code and BoltzTraP2 26.3.1"}, "notes": ["A carrier's mass is the harmonic mean over directions.", "The distance to the next band is the least at one k-point, among the states within 0.1 eV of the edge.", "Coordinates of k are in the reciprocal axes of the conventional cell.", "The remaining notes are on the crystal's structure and ground state.", "In our tests on compounds of Rh, Ir, Pd, Pt or Au with oxygen or a halogen, the gap in r²SCAN was typically 30 to 50% narrower than HSE06's, which may itself be too wide."], "caution": "Some of these results are doubtful; see the notes after them.", "values": {"electron_mass_mₑ": 7.6, "electron_masses_by_direction_mₑ": {"in the ab plane": 7.4, "along c": 8.0}, "electron_density_of_states_mass_mₑ": 21, "effective_density_of_conduction_states_at_300_K_per_cm3": 2.5e+21, "conduction_bottom_at": "Γ", "distance_to_the_next_conduction_band_eV": 0.0, "hole_mass_mₑ": 3.1, "hole_masses_by_direction_mₑ": {"in the ab plane": 3.6, "along c": 2.4}, "hole_density_of_states_mass_mₑ": 6.7, "effective_density_of_valence_states_at_300_K_per_cm3": 4.4e+20, "valence_top_at": "zone-boundary point k = (0.5, 0.5, 0)", "distance_to_the_next_valence_band_eV": 0.06}, "structure": {"cell": {"a": 9.635, "c": 11.014}, "sites": [["Sr", "18e", 0.3667, 0, 0.25], ["Mg", "6a", 0, 0, 0.25], ["Pd", "6b", 0, 0, 0], ["O", "36f", 0.0218, 0.1726, 0.3851]], "relaxed_in": "r²SCAN", "starting_structure": "a guess, made by putting other elements into another crystal's structure, and relaxing or resizing it with learned potentials"}, "ground_state": {"method": "r²SCAN", "program": "dft", "energy_above_hull_meV_per_atom": 0, "magnetic_order": "none"}, "notes_on_the_results": {"notes": ["Two bands meet at the conduction bottom.", "The valence band comes within 0.02 eV of its top at Γ too.", "HSE06 puts a band edge in another valley, so the masses may differ from these."], "on_the_method": {"known_error": "We have no test on bands as narrow as its electrons' and holes', whose masses depend strongly on the functional, and whose real carriers often hop as small polarons."}}, "run_times": {"this_property": ["r²SCAN single point with band energies (22 atoms, 32 k-points, bands at 28 k-points): 14 s on 4 vCPUs (AMD EPYC).", "r²SCAN single point with band energies, 4 runs (22 atoms, 32 k-points): from 17 s (bands at 172 k-points) to 41 s (bands at 320 k-points) on 16 vCPUs (AMD EPYC), summing to 1.9 min.", "BoltzTraP2, band interpolation and Boltzmann transport (22 atoms, 10 bands, 426 irreducible k-points): 7 s on 4 vCPUs (AMD EPYC).", "Together these used 33 vCPU-minutes."]}}